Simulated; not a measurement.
{"property": "how strain changes a point defect's energies", "host": "bixbyite Sc2O3", "formula": "Sc2O3", "defect": "a vacancy of O paired with a vacancy of O", "symbol": "v_O–v_O", "method": "Plane-wave PAW DFT, in a supercell of 160 sites with one k-point away from Γ, Gaussian smearing of 0.01 eV and no symmetry, at 0 K and without vibrations, dispersion or spin–orbit coupling. Each charge starts from its own lowest site, structure and spin, which a search of many sites, rebonded shapes and random moves had found in r²SCAN and HSE06, without strain and with an older build. HSE06 relaxed the atoms to 0.005 eV/Å without strain, and to 0.01 at each strain of the series. DD-r²SCAN and r²SCAN each moved the atoms again, without strain. Each method has its own lattice and elastic constants, and its cutoff's middle is 510 eV in HSE06, 570 eV in DD-r²SCAN and 570 eV in r²SCAN. DD-r²SCAN is a dielectric-dependent global hybrid on r²SCAN, whose 23.5% of exact exchange is the inverse of r²SCAN's optical permittivity. Each relaxed cell was searched for lower electronic states, with an open shell's net spin held. A strained one starts from the unstrained structure and magnetic order, so another form may come lower under strain. Dipoles come from the stress less the perfect supercell's, averaged over the defect's own symmetry. Charged formation energies have Kumagai and Oba's correction, with r²SCAN's static permittivity and its slope in the strain. Their dipoles take the band edge's own slope, in place of the program's estimated offset.", "known_error": "Against measurements, and as a share of their mean size, HSE06 missed the volumes of 12 dopants in Si, Ge, GaAs and diamond by 20% on average, the pressure shifts of 16 levels in Si, Ge, GaAs and InP by 19%, and the traceless dipoles of 6 defects in Si and diamond by 26%, with every clear sign right. Most of those levels' shifts are largely the band's own. No other host was checked, and so no oxide or nitride.", "definitions": "Strain and stress are positive in tension. The conventional cell's a lies along x and its b in the plane of x and y, and tensors are listed as xx, yy, zz, yz, xz and xy. The elastic dipole is minus the formation energy's slope in the strain, with the atoms' chemical potentials fixed. The relaxation volume is that energy's slope in the pressure, where 1 Å³ is 6.24 meV/GPa. It's the crystal's change of volume at a fixed number of sites. An atom's listed neighbours are only its nearest, and may leave out bonds that are over about a tenth longer. So these volumes and the series leave out the new site that a vacancy's atom may take elsewhere, which its formation volume and enthalpy would include. A charged defect's values depend on where its electrons go, and have the Fermi level tied to the valence band's top unless they name the conduction band. Where a strain splits either edge, dipoles and slopes take its mean, while the series takes the highest valence state and the lowest conduction one. Under biaxial strain the crystal is a film on the named plane with a free face, and under uniaxial stress a bar along the named direction with free sides, both by linear elasticity. Slopes are for the printed orientation under each equivalent plane or direction. The series takes at each sign the one that lowers the energy most, as if the defect could turn. Each charge is oriented and turned by itself, so the difference of two charges' printed slopes needn't be a level's. The values hold only for the printed form and its copies under the host's symmetry. Any form on an unlike site or along an unlike bond wasn't strained, though it can lie close in energy and have slopes of the other sign.", "notes": ["By the search it can also take the charge +2, +3 and +4, at which it wasn't strained.", "All the methods share a supercell and k-point that needn't have the host's symmetry. Where an unpaired electron has nearly equal orbitals to choose from, that can pick one or turn the dipole."], "host_crystal": {"space_group": "Ia-3", "a_b_c_Å": {"HSE06": [9.825, 9.825, 9.825], "DD-r²SCAN": [9.799, 9.799, 9.799], "r²SCAN": [9.834, 9.834, 9.834]}, "volume_per_atom_Å3": {"HSE06": 11.85, "DD-r²SCAN": 11.76, "r²SCAN": 11.89}, "bulk_modulus_GPa": {"HSE06": 182, "DD-r²SCAN": 192, "r²SCAN": 182}, "elastic_constants_in_HSE06_GPa": {"C11": 292, "C12": 128, "C44": 95}, "band_gap_eV": {"HSE06": 5.71, "DD-r²SCAN": 6.73, "r²SCAN": 4.44}, "gap_under_pressure_meV_per_GPa": {"HSE06": 8.1, "DD-r²SCAN": 8.1, "r²SCAN": 8.3}, "dipole_to_add_per_unit_charge_for_the_conduction_band_in_HSE06_eV": [1.5, 1.5, 1.5, 0.0, 0.0, 0.0]}, "states": [{"charge": 1, "net_spin_μB": 1, "structure_in_HSE06": {"point_group_within_0.04_Å": "2", "in_words": "A site of O, which in the perfect crystal has 4 neighbours at a mean 2.12 Å, is empty, with 4 Sc at 2.15 to 2.24 Å from its middle. A site of O, which in the perfect crystal has 4 neighbours at a mean 2.12 Å, is empty, with 4 Sc at 2.15 to 2.23 Å from its middle. The largest moments, in μB, are 0.20 on Sc, 0.14 on Sc, 0.14 on Sc and 0.10 on Sc.", "nearest_atoms_Å": ["Sc 0.00 0.00 -1.61", "Sc 2.48 -0.07 1.33", "Sc -2.48 0.07 1.33", "Sc 0.29 2.51 1.34", "Sc -0.29 -2.51 1.34", "Sc 2.52 2.15 -1.19", "Sc -2.52 -2.15 -1.19"]}, "elastic_dipole_eV": {"HSE06": [0.4, 0.5, 1.2, 0.0, 0.0, -2.6], "DD-r²SCAN": [0.5, 0.5, 1.3, 0.0, 0.0, -2.7], "r²SCAN": [0.8, 0.9, 1.4, 0.0, 0.0, -2.6]}, "relaxation_volume_Å3": {"HSE06": 0.6, "DD-r²SCAN": 0.6, "r²SCAN": 0.9}, "relaxation_volume_with_the_Fermi_level_at_the_conduction_band_Å3": {"HSE06": 1.9, "DD-r²SCAN": 2.0, "r²SCAN": 2.2}, "slopes_of_the_formation_energy": {"meV_per_%_of_biaxial_strain": {"(0 0 1)": {"HSE06": 1, "DD-r²SCAN": 1, "r²SCAN": -5}, "(0 1 0)": {"HSE06": -12, "DD-r²SCAN": -13, "r²SCAN": -13}, "(1 0 0)": {"HSE06": -14, "DD-r²SCAN": -14, "r²SCAN": -16}}, "meV_per_%_of_strain_under_uniaxial_stress": {"[1 1 0]": {"HSE06": 32, "DD-r²SCAN": 34, "r²SCAN": 30}, "[1 -1 0]": {"HSE06": -32, "DD-r²SCAN": -33, "r²SCAN": -34}, "[1 0 -1], [1 0 1], [0 1 -1], [0 1 1]": {"HSE06": -5, "DD-r²SCAN": -5, "r²SCAN": -5}}}}, {"charge": 0, "net_spin_μB": 0, "structure_in_HSE06": {"point_group_within_0.1_Å": "2", "in_words": "A site of O, which in the perfect crystal has 4 neighbours at a mean 2.12 Å, is empty, with 4 Sc at 2.10 to 2.19 Å from its middle. A second has the same distances.", "nearest_atoms_Å": ["Sc 0.00 0.00 -1.54", "Sc 2.45 -0.04 1.29", "Sc -2.45 0.04 1.29", "Sc 0.31 2.48 1.30", "Sc -0.31 -2.48 1.30", "Sc 2.48 2.13 -1.17", "Sc -2.48 -2.13 -1.17"]}, "elastic_dipole_eV": {"HSE06": [-0.3, 0.7, -0.5, 0.0, 0.0, -1.2], "DD-r²SCAN": [-0.3, 0.7, -0.4, 0.0, 0.0, -1.3], "r²SCAN": [0.0, 1.0, -0.1, 0.0, 0.0, -1.3]}, "relaxation_volume_Å3": {"HSE06": 0.0, "DD-r²SCAN": 0.0, "r²SCAN": 0.2}, "slopes_of_the_formation_energy": {"meV_per_%_of_biaxial_strain": {"(0 0 1)": {"HSE06": -8, "DD-r²SCAN": -8, "r²SCAN": -11}, "(0 1 0)": {"HSE06": 14, "DD-r²SCAN": 13, "r²SCAN": 10}, "(1 0 0)": {"HSE06": -5, "DD-r²SCAN": -6, "r²SCAN": -8}}, "meV_per_%_of_strain_under_uniaxial_stress": {"[1 1 0]": {"HSE06": 12, "DD-r²SCAN": 13, "r²SCAN": 12}, "[1 -1 0]": {"HSE06": -18, "DD-r²SCAN": -19, "r²SCAN": -20}, "[1 0 -1], [1 0 1]": {"HSE06": 5, "DD-r²SCAN": 5, "r²SCAN": 4}, "[0 1 -1], [0 1 1]": {"HSE06": -2, "DD-r²SCAN": -2, "r²SCAN": -3}}}}, {"charge": -1, "net_spin_μB": 1, "structure_in_HSE06": {"point_group_within_0.04_Å": "2", "in_words": "A site of O, which in the perfect crystal has 4 neighbours at a mean 2.12 Å, is empty, with 4 Sc at 2.03 to 2.17 Å from its middle. A second has the same distances. The largest moments, in μB, are 0.38 on Sc, 0.10 on Sc and 0.10 on Sc.", "nearest_atoms_Å": ["Sc 0.00 0.00 -1.45", "Sc 2.41 -0.06 1.26", "Sc -2.41 0.06 1.26", "Sc 0.29 2.45 1.28", "Sc -0.29 -2.45 1.28", "Sc 2.47 2.12 -1.17", "Sc -2.47 -2.12 -1.17"]}, "elastic_dipole_eV": {"HSE06": [1.0, 2.8, 1.4, 0.0, 0.0, -2.1], "DD-r²SCAN": [1.0, 2.9, 1.5, 0.0, 0.0, -2.2], "r²SCAN": [1.2, 3.1, 1.6, 0.0, 0.0, -2.1]}, "relaxation_volume_Å3": {"HSE06": 1.5, "DD-r²SCAN": 1.5, "r²SCAN": 1.7}, "relaxation_volume_with_the_Fermi_level_at_the_conduction_band_Å3": {"HSE06": 0.2, "DD-r²SCAN": 0.2, "r²SCAN": 0.4}, "slopes_of_the_formation_energy": {"meV_per_%_of_biaxial_strain": {"(0 0 1)": {"HSE06": -26, "DD-r²SCAN": -25, "r²SCAN": -28}, "(0 1 0)": {"HSE06": 1, "DD-r²SCAN": 0, "r²SCAN": -1}, "(1 0 0)": {"HSE06": -34, "DD-r²SCAN": -35, "r²SCAN": -36}}, "meV_per_%_of_strain_under_uniaxial_stress": {"[1 1 0]": {"HSE06": 16, "DD-r²SCAN": 18, "r²SCAN": 16}, "[1 -1 0]": {"HSE06": -36, "DD-r²SCAN": -37, "r²SCAN": -37}, "[1 0 -1], [1 0 1]": {"HSE06": 0, "DD-r²SCAN": 0, "r²SCAN": 0}, "[0 1 -1], [0 1 1]": {"HSE06": -13, "DD-r²SCAN": -14, "r²SCAN": -14}}}}], "levels": [{"transition": "(+1/0)", "above_the_valence_band_eV": {"HSE06": 4.41, "DD-r²SCAN": 5.02, "r²SCAN": 3.65}, "growth_of_its_distance_from_the_valence_band_meV_per_GPa": {"HSE06": -4, "DD-r²SCAN": -4, "r²SCAN": -4}, "growth_of_its_distance_from_the_conduction_band_meV_per_GPa": {"HSE06": 12, "DD-r²SCAN": 12, "r²SCAN": 12}}, {"transition": "(0/-1)", "above_the_valence_band_eV": {"HSE06": 5.27, "DD-r²SCAN": 5.83, "r²SCAN": 4.35}, "growth_of_its_distance_from_the_valence_band_meV_per_GPa": {"HSE06": 10, "DD-r²SCAN": 9, "r²SCAN": 9}, "growth_of_its_distance_from_the_conduction_band_meV_per_GPa": {"HSE06": -2, "DD-r²SCAN": -1, "r²SCAN": -1}}], "agreement_of_the_methods": "Each of the defect's volumes and slopes has 3 methods. Of the 20 that aren't close to zero, they agree on every sign, and their range is a median 11% of the largest size. They agree on the order of the charges' volumes.", "series_in_HSE06": {"hydrostatic_pressure": {"volume_change_%": [-1.5, 0.0, 1.5], "pressure_GPa": [2.83, 0.0, -2.64], "band_gap_eV": [5.734, 5.712, 5.69], "charge_+1": {"change_in_formation_energy_meV": [5, 0, -16], "the_same_at_the_conduction_band_meV": [26, 0, -39], "mean_distance_from_an_empty_site_of_O_to_its_neighbours_Å": [2.176, 2.194, 2.212]}, "charge_0": {"change_in_formation_energy_meV": [-6, 0, -6], "mean_distance_from_an_empty_site_of_O_to_its_neighbours_Å": [2.125, 2.142, 2.159]}, "charge_-1": {"change_in_formation_energy_meV": [19, 0, -32], "mean_distance_from_an_empty_site_of_O_to_its_neighbours_Å": [2.091, 2.108, 2.124]}, "(+1/0)_above_the_valence_band_eV": [4.396, 4.407, 4.418], "(0/-1)_above_the_valence_band_eV": [5.296, 5.27, 5.244]}, "biaxial_strain_on_(0 0 1)_unless_another_is_named": {"strain_%": [-2.0, -1.0, 0.0, 1.0, 2.0], "stress_GPa": [-6.55, -3.17, 0.0, 2.97, 5.76], "volume_change_per_unit_strain": 1.13, "band_gap_eV": [5.673, 5.697, 5.712, 5.649, 5.582], "rise_of_the_valence_top_beyond_its_mean_slope_meV": [67, 31, 0, 46, 92], "charge_+1": {"plane": ["(0 0 1)", "(0 0 1)", null, "(1 0 0)", "(1 0 0)"], "change_in_formation_energy_meV": [30, 21, 0, 21, 19], "the_same_at_the_conduction_band_meV": [-9, 6, 0, -42, -111], "mean_distance_from_an_empty_site_of_O_to_its_neighbours_Å": [2.177, 2.185, 2.194, 2.211, 2.229]}, "charge_0": {"plane": ["(0 1 0)", "(0 1 0)", null, "(0 0 1)", "(0 0 1)"], "change_in_formation_energy_meV": [-65, -23, 0, -14, -42], "mean_distance_from_an_empty_site_of_O_to_its_neighbours_Å": [2.116, 2.129, 2.142, 2.151, 2.159]}, "charge_-1": {"plane": ["(0 1 0)", "(0 1 0)", null, "(1 0 0)", "(1 0 0)"], "change_in_formation_energy_meV": [-106, -41, 0, -88, -194], "mean_distance_from_an_empty_site_of_O_to_its_neighbours_Å": [2.083, 2.095, 2.108, 2.123, 2.139]}, "(+1/0)_above_the_valence_band_eV": [4.312, 4.363, 4.407, 4.372, 4.346], "(0/-1)_above_the_valence_band_eV": [5.229, 5.252, 5.27, 5.197, 5.117]}, "uniaxial_stress_along_[1 1 0]_unless_another_is_named": {"strain_%": [-1.0, 0.0, 1.0], "stress_GPa": [-2.39, 0.0, 2.29], "volume_change_per_unit_strain": 0.43, "band_gap_eV": [5.704, 5.712, 5.688], "rise_of_the_valence_top_beyond_its_mean_slope_meV": [15, 0, 18], "charge_+1": {"direction": ["[1 1 0]", null, "[1 -1 0]"], "change_in_formation_energy_meV": [-21, 0, -16], "the_same_at_the_conduction_band_meV": [-30, 0, -41], "mean_distance_from_an_empty_site_of_O_to_its_neighbours_Å": [2.19, 2.194, 2.197]}, "charge_0": {"direction": ["[1 1 0]", null, "[1 -1 0]"], "change_in_formation_energy_meV": [-15, 0, -20], "mean_distance_from_an_empty_site_of_O_to_its_neighbours_Å": [2.138, 2.142, 2.145]}, "charge_-1": {"direction": ["[1 1 0]", null, "[1 -1 0]"], "change_in_formation_energy_meV": [-33, 0, -56], "mean_distance_from_an_empty_site_of_O_to_its_neighbours_Å": [2.103, 2.108, 2.109]}, "(+1/0)_above_the_valence_band_eV": [4.413, 4.407, 4.403], "(0/-1)_above_the_valence_band_eV": [5.252, 5.27, 5.234]}}, "run_times": ["HSE06 relaxation and search for lower states of the perfect supercell, in the DFT code (160 atoms): 33 s on one H200.", "HSE06 relaxation and search for lower states, in the DFT code, 3 runs (158 atoms): 32 to 47 s each on one H200.", "HSE06 relaxations and searches for lower states under strain of the perfect supercell, in the DFT code, 6 runs (160 atoms): 65 to 115 s each on one H200.", "HSE06 relaxations and searches for lower states under strain, in the DFT code, 3 runs (158 atoms): 190 to 260 s each on one H200.", "DD-r²SCAN relaxation and search for lower states of the perfect supercell, in the DFT code (160 atoms): 51 s on one H200.", "DD-r²SCAN relaxation and search for lower states, in the DFT code, 3 runs (158 atoms): 55 to 82 s each on one H200.", "r²SCAN relaxation and search for lower states of the perfect supercell, in the DFT code (160 atoms): 311 s on 8 vCPUs (AMD EPYC).", "r²SCAN relaxation and search for lower states, in the DFT code, 3 runs (158 atoms): 644 to 737 s each on 8 vCPUs (AMD EPYC, Intel Xeon)."]}